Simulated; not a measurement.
{"formula": "Ac6MnSi2S14", "space_group": "P3", "property": "effective masses", "method": {"name": "r²SCAN+rVV10 without spin–orbit coupling or phonons, as the bare bands' conductivity masses, averaged over each edge's carriers at 300 K", "program": "The DFT code and BoltzTraP2 26.3.1"}, "notes": ["A carrier's mass is the harmonic mean over directions.", "The distance to the next band is the least at one k-point, among the states within 0.1 eV of the edge.", "A density-of-states mass is that of one band with both spins which would hold as many carriers.", "The moments are held in their order, which a real crystal may have lost at 300 K. Another order, even of nearly the same energy, can halve or double a heavy mass.", "Coordinates of k are in the reciprocal axes of the conventional cell.", "The remaining notes are on the crystal's structure and ground state.", "Without a U, the gap in r²SCAN+rVV10 of a compound with moments on an open d shell can be several times too narrow.", "r²SCAN+rVV10 can choose the wrong magnetic order, or give one to a crystal that really has none."], "caution": "Some of these results are doubtful; see the notes after them.", "structure": {"cell": {"a": 10.674, "c": 5.841}, "sites": [["Mn", "1a", 0, 0, -0.0022], ["Ac", "3d", 0.1192, 0.3575, 0.2473], ["Ac", "3d", 0.3577, 0.2369, 0.7373], ["Si", "1b", "1/3", "2/3", 0.666], ["Si", "1c", "2/3", "1/3", 0.1553], ["S", "1b", "1/3", "2/3", 0.0251], ["S", "1c", "2/3", "1/3", 0.5152], ["S", "3d", 0.0798, 0.2397, 0.7624], ["S", "3d", 0.1221, 0.5955, 0.531], ["S", "3d", 0.2395, 0.1619, 0.2377], ["S", "3d", 0.5273, 0.1214, 0.0229]], "relaxed_in": "r²SCAN+rVV10", "starting_structure": "a guess, made by putting other elements into another crystal's structure, and relaxing or resizing it with learned potentials"}, "values": {"electron_mass_mₑ": 0.95, "electron_masses_by_direction_mₑ": {"in the ab plane": 1.6, "along c": 0.53}, "electron_density_of_states_mass_mₑ": 1.3, "effective_density_of_conduction_states_at_300_K_per_cm3": 3.7e+19, "conduction_bottom_at": "near k = (0.32, 0.32, 0)", "distance_to_the_next_conduction_band_of_its_spin_eV": 0.42, "distance_to_the_conduction_bottom_of_the_other_spin_eV": 0.02, "hole_mass_mₑ": 5.9, "hole_masses_by_direction_mₑ": {"in the ab plane": 5.7, "along c": 6.2}, "hole_density_of_states_mass_mₑ": 6.0, "effective_density_of_valence_states_at_300_K_per_cm3": 3.7e+20, "valence_top_at": "M", "distance_to_the_next_valence_band_of_its_spin_eV": 0.0, "distance_to_the_valence_top_of_the_other_spin_eV": 0.54}, "ground_state": {"method": "r²SCAN+rVV10", "program": "dft", "energy_above_hull_meV_per_atom": 0, "magnetic_order": "ferromagnetic", "kind_of_order_is_decided_in_this_method": false}, "notes_on_the_results": {"notes": ["The remaining notes are on the crystal's structure and ground state.", "The magnetic order is undecided, since the lowest states are too close to rank with confidence."], "on_the_method": {"known_error": "We have no test on magnets or on bands as narrow as its holes', whose masses depend strongly on the functional, and whose real carriers often hop as small polarons."}}, "run_times": {"this_property": ["r²SCAN+rVV10 single point with band energies, 6 runs (23 atoms, 128 k-points, spin-polarised): from 2.2 min (bands at 1 k-point) to 20 min (bands at 244 k-points) on 16 vCPUs (Intel Xeon), summing to 63 min.", "BoltzTraP2, band interpolation and Boltzmann transport (23 atoms, 5 bands, 400 irreducible k-points): 3 s on 4 vCPUs (AMD EPYC).", "Together these used 17 vCPU-hours."]}}